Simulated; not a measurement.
{"series": "Defects on a site of Zr in monoclinic ZrO2, at the charge 0", "what_changes": "the guest", "about": "These values are gathered from the members' own records, and the series may have further members that aren't given here. A pair of members is compared in the methods that have both. The methods disagree on it if two put it in opposite orders, each by more than any stated margin, and it's otherwise too close to tell if one is within that margin. Signs are counted likewise. A percentage is null where the mean size is within the margin. Agreement between methods doesn't show that they're right.", "quantities": [{"quantity": "the relaxation volume, in Å³", "methods_and_checks": ["Plane-wave PAW DFT, from supercells' stresses, with each method on its own lattice. Against measurements, and as a share of their mean size, HSE06 missed the volumes of 12 dopants in Si, Ge, GaAs and diamond by 20% on average, the pressure shifts of 16 levels in Si, Ge, GaAs and InP by 19%, and the traceless dipoles of 6 defects in Si and diamond by 26%, with every clear sign right. Most of those levels' shifts are largely the band's own. No other host was checked, and so no oxide or nitride."], "members": [{"member": "Ca on a site of Zr", "note": "The search had doubts of its own about this state, such as a rearranged host or a poor fit to a point charge.", "HSE06": 4.9, "DD-r²SCAN": 5.2, "r²SCAN": 5.3}, {"member": "Cd on a site of Zr", "HSE06": 6.8, "DD-r²SCAN": 7.1, "r²SCAN": 7.1}, {"member": "Co on a site of Zr", "HSE06": -1.8, "DD-r²SCAN": -1.1, "r²SCAN": -3.8}, {"member": "Cr on a site of Zr", "HSE06": -4.4, "DD-r²SCAN": -3.7, "r²SCAN": -3.6}, {"member": "Fe on a site of Zr", "HSE06": -3.0, "DD-r²SCAN": -2.7, "r²SCAN": -2.8}, {"member": "Ge on a site of Zr", "HSE06": -3.7, "DD-r²SCAN": -3.2, "r²SCAN": -3.0}, {"member": "Hf on a site of Zr", "HSE06": -0.4, "DD-r²SCAN": -0.7, "r²SCAN": -0.8}, {"member": "Ir on a site of Zr", "HSE06": -1.9, "DD-r²SCAN": -1.0, "r²SCAN": -1.1}, {"member": "Li on a site of Zr", "note": "The search had doubts of its own about this state, such as a rearranged host or a poor fit to a point charge.", "HSE06": 2.3, "DD-r²SCAN": 4.3, "r²SCAN": 3.9}, {"member": "Mg on a site of Zr", "HSE06": -1.0, "DD-r²SCAN": 0.6, "r²SCAN": 0.7}, {"member": "Mn on a site of Zr", "HSE06": -6.1, "DD-r²SCAN": -5.5, "r²SCAN": -5.4}, {"member": "Mo on a site of Zr", "HSE06": -3.7, "DD-r²SCAN": -3.4, "r²SCAN": -3.4}, {"member": "Nb on a site of Zr", "HSE06": -2.0, "DD-r²SCAN": -1.7, "r²SCAN": -1.7}, {"member": "Os on a site of Zr", "HSE06": -1.5, "DD-r²SCAN": -0.6, "r²SCAN": -0.8}, {"member": "Pb on a site of Zr", "HSE06": 3.9, "DD-r²SCAN": 3.4, "r²SCAN": 4.1, "HSEsol": 3.5}, {"member": "Pd on a site of Zr", "HSE06": -2.3, "DD-r²SCAN": -1.6, "r²SCAN": -1.0}, {"member": "Pt on a site of Zr", "HSE06": -1.2, "DD-r²SCAN": -0.3, "r²SCAN": 0.1}, {"member": "Re on a site of Zr", "HSE06": -1.0, "DD-r²SCAN": -0.2, "r²SCAN": -0.3}, {"member": "Rh on a site of Zr", "HSE06": -2.3, "DD-r²SCAN": -1.2, "r²SCAN": -1.0}, {"member": "Ru on a site of Zr", "HSE06": -2.6, "DD-r²SCAN": -1.9, "r²SCAN": -2.1}, {"member": "Si on a site of Zr", "HSE06": 2.2, "DD-r²SCAN": 3.6, "r²SCAN": 3.5}, {"member": "Sn on a site of Zr", "HSE06": -0.1, "DD-r²SCAN": -0.4, "r²SCAN": -0.2, "HSEsol": -0.3}, {"member": "Ta on a site of Zr", "HSE06": -2.2, "DD-r²SCAN": -1.8, "r²SCAN": -2.4}, {"member": "Tc on a site of Zr", "HSE06": -1.9, "DD-r²SCAN": -1.2, "r²SCAN": -1.2}, {"member": "Ti on a site of Zr", "HSE06": -5.4, "DD-r²SCAN": -5.4, "r²SCAN": -5.3}, {"member": "W on a site of Zr", "HSE06": -3.4, "DD-r²SCAN": -3.2, "r²SCAN": -3.3}, {"member": "vanadium on a site of Zr", "HSE06": -4.2, "DD-r²SCAN": -5.7, "r²SCAN": -5.9}], "agreement": {"margin": 0.7, "all methods": {"on_each_member's_sign": {"agree": 21, "disagree": 0, "too_close_to_tell": 6}, "on_each_pair's_order": {"agree": 261, "disagree": 6, "too_close_to_tell": 84}}, "DD-r²SCAN against HSE06": {"on_each_member's_sign": {"agree": 21, "disagree": 0, "too_close_to_tell": 6}, "on_each_pair's_order": {"agree": 273, "disagree": 2, "too_close_to_tell": 76}, "mean_difference": 0.507, "mean_absolute_difference_as_percent_of_the_mean_size": 24.8, "mean_absolute_difference_in_changes_between_members_as_percent_of_their_mean_size": 22.5}, "r²SCAN against HSE06": {"on_each_member's_sign": {"agree": 22, "disagree": 0, "too_close_to_tell": 5}, "on_each_pair's_order": {"agree": 264, "disagree": 5, "too_close_to_tell": 82}, "mean_difference": 0.43, "mean_absolute_difference_as_percent_of_the_mean_size": 26.8, "mean_absolute_difference_in_changes_between_members_as_percent_of_their_mean_size": 27.4}, "HSEsol against HSE06": {"on_each_member's_sign": {"agree": 1, "disagree": 0, "too_close_to_tell": 1}, "on_each_pair's_order": {"agree": 1, "disagree": 0}, "mean_difference": -0.3, "mean_absolute_difference_as_percent_of_the_mean_size": 15.0, "mean_absolute_difference_in_changes_between_members_as_percent_of_their_mean_size": 5.0}}}]}